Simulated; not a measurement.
{"formula": "K2TaH7", "space_group": "C2/c", "property": "band gap", "method": {"name": "HSE06, without phonons or spin–orbit coupling, but for the values that name the coupling", "program": "dft", "known_error": "In our tests on 150 semiconductors to which it gave 1 to 4 eV, HSE06 missed the measured gap by 0.3 eV on average, and was up to about 1 eV too narrow in ionic ones."}, "notes": ["HSE06's band edges were sought on its k-mesh, at points where the ground state's bands lie at or near their edges, and where its own levels pointed to a narrower gap. So a place that symmetry doesn't fix is usually taken from those bands, and is only rough.", "The change that spin–orbit coupling makes to the gap is from HSE06 made self-consistent with it.", "Coordinates of k are in the reciprocal axes of the conventional cell."], "structure": {"cell": {"a": 12.596, "b": 6.335, "c": 6.619, "beta": 120.92}, "sites": [["K", "8f", 0.1702, 0.0249, 0.1382], ["Ta", "4e", 0, 0.4812, 0.25], ["H", "4e", 0, 0.19, 0.25], ["H", "8f", 0.0664, 0.3942, 0.0535], ["H", "8f", 0.1032, 0.2986, 0.7837], ["H", "8f", 0.1563, 0.3768, 0.4385]], "relaxed_in": "r²SCAN", "starting_structure": "a guess, made by putting other elements into another crystal's structure, and relaxing or resizing it with learned potentials"}, "values": {"band_gap_eV": 3.66, "gap_type": "indirect", "valence_top_at": "near k = (0.55, 0, −0.54)", "conduction_bottom_at": "zone-boundary point k = (0.5, 0.5, −0.5)", "least_direct_gap_eV": 3.7, "least_direct_gap_at": "near k = (0.55, 0, −0.5)", "band_gap_with_spin_orbit_eV": 3.65, "least_direct_gap_with_spin_orbit_eV": 3.7}, "ground_state": {"method": "r²SCAN", "program": "dft", "energy_above_hull_meV_per_atom": 0, "band_gap_eV": 2.96, "band_gap_with_spin_orbit_eV": 2.96, "magnetic_order": "none"}, "run_times": {"this_property": ["HSE06 single point with band energies, 2 runs (20 atoms): 8 s (16 k-points, bands at 2 k-points) and 15 s (48 k-points, bands at 5 k-points) on 16 vCPUs (Intel Xeon).", "HSE06+SOC single point with band energies (20 atoms, 16 k-points, bands at 2 k-points): 22 s on 16 vCPUs (AMD EPYC).", "Together these used 12 vCPU-minutes."]}}